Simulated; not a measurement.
{"property": "nucleation of a metal on a surface: a small cluster, flat against heaped", "metal": "Au", "atoms": 3, "substrate": "bare rutile TiO₂(110)", "series": ["Au clusters on bare rutile TiO₂(110), by the number of atoms", "Clusters of 3 atoms on bare rutile TiO₂(110), by the metal", "Clusters of 3 Au atoms, by the substrate"], "slab": "The slab was cut from the bulk crystal, with 3 trilayers, of which the lowest is held. Its back has split water, which stands in for the crystal below. Its cell has 126 atoms. Binding on this face swings with the number of layers. The slab's highest filled level lies in its lower half, about 0.3 eV inside the upper half's gap.", "method": "Plane-wave PAW DFT, with a dipole correction, a 2×2 k-mesh and 0.03 eV of Gaussian smearing, from which the energies are extrapolated to none. r²SCAN+rVV10 (cutoff 570 eV) chose the structures. PBEsol (510 eV) and rev-vdW-DF2 (510 eV) relaxed those again wherever they give a value, with no wider search. All are on r²SCAN+rVV10's lattice. In the DFT code each final energy had a search for lower electronic states with collinear spins, which doesn't try every magnetic order. There is no spin–orbit, zero-point or thermal term, and no vibrations were calculated. The free atom is in each method's lowest state, which needn't be the real atom's.", "search": "The learned potentials PET-MAD-S v1.6.0 and PET-OMat-S v1.0.0 (with D3) and a third one relaxed 390 random, grown and altered starts, and any that split or came within 4.3 Å of its periodic image was dropped. r²SCAN+rVV10 at 450 eV on a 1×1 k-mesh shifted off Γ began to relax 12 of their low structures, and went on with 4, of which 2 had the full settings. A potential also chose some of the relaxations' steps, but every structure here ends on DFT's own forces (at most 0.06 eV/Å, or 0.08 in the other relaxed methods).", "definitions": "A cluster is heaped if an atom sits on top of others, or stands over 1.2 Å above one and clearly further from the slab, so an upright one counts. Any other is called flat, and can be tilted, puckered or even three-dimensional. Either may be a saddle. One under which a bond of the slab has parted counts apart, as reacted. Reactions, alloying and defects weren't searched for. But for their difference, the energies are of the lower of flat and heaped, and a positive binding is a gain.", "known_errors": "This method missed our own marks against measurements. In r²SCAN+rVV10, dimers' binding on metals had a median error of 47% (0.09 eV; always guessing the measured median gives 34%), too strong in 6 of 14, with the right sign in 10 of 11 changes over 0.1 eV. Lone atoms' binding, nearly all on metals, had a median error of 26% (0.53 eV; always guessing the measured median gives 15%), too strong in 21 of 26, with the right sign in 48 of 62 changes over 0.1 eV. Whether the flat cluster of six is the lower gave the observed wetting in 50 of 59 pairs, and wrongly said 'wets' in 9 and 'does not wet' in 0, while guessing that metals alone are wetted gets 50. No nitride, silica or passivated face was among these. A search of twice the effort from another seed, on 25 random pairs of this sort, ended over 0.1 eV lower for 8 of 129 structures and as much higher for 1 (by at most 1.2 eV, or 11% of that one's binding against free atoms). It found 6 forms that the first hadn't, and missed 3. With a denser mesh (and a metal one layer thicker) or a wider sheet, the binding per atom of 12 clusters of four against free atoms moved by at most 0.09 eV (2%). Heaped less flat moved by at most 0.11 eV (10% of its mean size), but for one case whose new search missed the lowest heap, by 2.0 eV.", "energies_eV": {"heaped less flat, for the whole cluster (positive if flat is lower)": {"r²SCAN+rVV10": -0.11, "PBEsol": -0.37, "rev-vdW-DF2": -0.28}, "binding per atom, against lone adatoms": {"r²SCAN+rVV10": 1.26, "PBEsol": 1.43, "rev-vdW-DF2": 1.28}, "binding of the last atom, against a lone adatom": {"r²SCAN+rVV10": 1.22, "PBEsol": 1.51, "rev-vdW-DF2": 1.33}, "energy per atom over the bulk metal": {"r²SCAN+rVV10": 1.51, "PBEsol": 1.48, "rev-vdW-DF2": 1.33}, "binding per atom, against free atoms": {"r²SCAN+rVV10": 2.31, "PBEsol": 2.25, "rev-vdW-DF2": 2.04}}, "agreement_on_the_sign": {"heaped less flat, for the whole cluster (positive if flat is lower)": "all 3 methods agree", "binding per atom, against lone adatoms": "all 3 methods agree"}, "structures_in_r²SCAN+rVV10": {"surface_cell_ang": [[10.97, 0.0], [3.31, 10.46]], "flat": {"shape": "planar", "raised_atoms": 0, "distances_between_neighbours_ang": [2.55, 2.72, 2.72], "each_atom's_nearest_in_the_slab_ang": ["Ti 2.70", "O 2.23", "O 2.23"], "heights_over_the_clean_slab's_highest_atom_but_H_ang": [1.36, 1.25, 1.24], "largest_move_of_a_slab_atom_but_H_ang": 0.21, "bader_charge_e": 0.13, "atoms'_Hirshfeld_moments_muB": [0.4, 0.1, 0.1], "moment_of_the_cell_muB": 1.0, "highest_filled_and_lowest_empty_level_on_the_mesh_from_the_vacuum_eV": [-5.4, -4.93], "binding_within_the_cluster_lifted_off_and_frozen_eV": 3.97, "binding_of_that_frozen_cluster_to_the_slab_eV": 2.84, "distance_to_its_periodic_image_ang": 8.3, "atoms_from_its_middle_ang": ["Au -1.29 -0.94 0.08", "Au -0.11 1.50 -0.04", "Au 1.40 -0.56 -0.04"], "nearest_slab_atoms_ang": ["O 2.65 -1.95 -1.25", "O -1.05 3.12 -1.25", "Ti -1.57 -1.16 -2.60", "O -1.13 0.72 -2.60", "O 0.35 -1.30 -2.61", "Ti 0.81 0.60 -2.67", "O 1.30 2.48 -2.48", "O 2.76 0.49 -2.49", "Ti 1.51 -2.93 -2.40", "Ti -2.34 2.33 -2.41", "O -3.53 -1.05 -2.43", "O -2.07 -3.05 -2.44"]}, "heaped": {"shape": "planar", "raised_atoms": 1, "distances_between_neighbours_ang": [2.55, 2.55, 2.8], "each_atom's_nearest_in_the_slab_ang": ["O 2.10", "O 2.10", "O 4.59"], "heights_over_the_clean_slab's_highest_atom_but_H_ang": [1.31, 1.31, 3.44], "largest_move_of_a_slab_atom_but_H_ang": 0.17, "bader_charge_e": 0.55, "atoms'_Hirshfeld_moments_muB": [0.0, 0.0, 0.0], "moment_of_the_cell_muB": 0.0, "work_function_eV": 4.05, "binding_within_the_cluster_lifted_off_and_frozen_eV": 3.98, "binding_of_that_frozen_cluster_to_the_slab_eV": 2.94, "distance_to_its_periodic_image_ang": 9.6, "atoms_from_its_middle_ang": ["Au -0.83 1.13 -0.71", "Au 0.83 -1.13 -0.71", "Au 0.00 0.00 1.42"], "nearest_slab_atoms_ang": ["O 1.82 -2.48 -1.99", "O -1.82 2.48 -1.98", "O 0.49 1.87 -3.21", "O -1.93 0.10 -3.21", "O 1.94 -0.10 -3.22", "O -0.49 -1.88 -3.22", "Ti 0.00 0.00 -3.45"]}}, "lone_adatom": {"binding_against_the_free_atom_eV": {"r²SCAN+rVV10": 1.04, "PBEsol": 0.82, "rev-vdW-DF2": 0.76}, "in_r²SCAN+rVV10": {"each_atom's_nearest_in_the_slab_ang": ["O 2.25"], "heights_over_the_clean_slab's_highest_atom_but_H_ang": [1.15], "largest_move_of_a_slab_atom_but_H_ang": 0.19, "bader_charge_e": 0.04, "atoms'_Hirshfeld_moments_muB": [0.7], "moment_of_the_cell_muB": 1.0, "highest_filled_and_lowest_empty_level_on_the_mesh_from_the_vacuum_eV": [-6.18, -5.12]}}, "free_atom's_unpaired_electrons": {"r²SCAN+rVV10": 1.0, "PBEsol": 1.0, "rev-vdW-DF2": 1.0, "HSE06+D3(BJ)": 1.0}, "bulk_metal_cohesive_energy_eV": {"r²SCAN+rVV10": 3.82, "PBEsol": 3.73, "rev-vdW-DF2": 3.37}, "clean_slab_in_r²SCAN+rVV10": {"band_edges_from_the_vacuum_on_a_2x2_mesh_through_Gamma_eV": [-7.53, -5.3]}, "other_runs": "Those of the lone adatom, the clean slab and the other references are in this pair's record of two atoms, and each smaller cluster's in its own.", "run_times": ["relaxations with a learned potential, and not DFT, 4 runs (129 atoms): 2 to 20 s each on one shared H100.", "search for a cluster's structures on the learned potential PET-MAD-S v1.6.0 (129 atoms): 953 s on 8 vCPUs (AMD EPYC).", "search for a cluster's structures on the learned potential PET-OMat-S v1.0.0 (129 atoms): 481 s on 8 vCPUs (Intel Xeon).", "r²SCAN+rVV10 points of a first look at a cluster, in the DFT code, 7 runs (129 atoms): 137 to 438 s each on 8 vCPUs (AMD EPYC, Intel Xeon).", "r²SCAN+rVV10 points of a first look at a cluster (first steps chosen on PET-MAD-S v1.6.0, corrected to them), in the DFT code, 2 runs (129 atoms): 194 to 211 s each on 8 vCPUs (AMD EPYC).", "r²SCAN+rVV10 points of a first look at a cluster (first steps chosen on PET-OMat-S v1.0.0, corrected to them), in the DFT code, 3 runs (129 atoms): 163 to 540 s each on 8 vCPUs (AMD EPYC, Intel Xeon).", "r²SCAN+rVV10 points that relax a cluster, in the DFT code, 2 runs (129 atoms): 162 to 1,510 s each on 8 vCPUs (AMD EPYC, Intel Xeon).", "r²SCAN+rVV10 points that relax a cluster (first steps chosen on PET-MAD-S v1.6.0, corrected to them), in the DFT code (129 atoms): 275 s on 8 vCPUs (AMD EPYC).", "r²SCAN+rVV10 points that relax a cluster (first steps chosen on PET-OMat-S v1.0.0, corrected to them), in the DFT code (129 atoms): 265 s on 8 vCPUs (AMD EPYC).", "r²SCAN+rVV10 points that relax a cluster, with the search for lower states, in the DFT code (129 atoms): 2,125 s on 16 vCPUs (Intel Xeon).", "r²SCAN+rVV10 points that relax a cluster, with the search for lower states (first steps chosen on PET-MAD-S v1.6.0, corrected to them), in the DFT code (129 atoms): 1,038 s on 16 vCPUs (AMD EPYC).", "PBEsol points that relax a cluster, with the search for lower states, in the DFT code (129 atoms): 249 s on 16 vCPUs (AMD EPYC).", "rev-vdW-DF2 points that relax a cluster, with the search for lower states, in the DFT code (129 atoms): 512 s on 16 vCPUs (Intel Xeon).", "r²SCAN+rVV10 single points of a cluster lifted off its slab, with the search for lower states, in the DFT code, 2 runs (3 atoms): 56 to 98 s each on 8 vCPUs (AMD EPYC 9755).", "PBEsol points that relax a cluster, with the search for lower states (first steps chosen on PET-MAD-S v1.6.0, corrected to them), in the DFT code (129 atoms): 866 s on 16 vCPUs (Intel Xeon).", "rev-vdW-DF2 points that relax a cluster, with the search for lower states (first steps chosen on PET-MAD-S v1.6.0, corrected to them), in the DFT code (129 atoms): 950 s on 16 vCPUs (Intel Xeon)."]}